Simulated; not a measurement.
{"property": "ideal shear strength", "host": "Mo3Al", "host_structure": "Cr3Si-type", "load": "shear on (0 1 1) along [1 0 0]", "series": ["Ideal strengths of Cr3Si-type Mo3Al", "The ideal strength of Cr3Si-type crystals in shear on (0 1 1) along [1 0 0]"], "definition": "The crystal's (0 1 1) planes, whose normal is z, are sheared evenly towards [1 0 0], which is x, with its atoms and the other five stresses relaxed. The ideal strength is the first peak of the true stress against the engineering strain, along a path that keeps the cell's periodicity and the symmetry that the load leaves. It is an upper bound for a crystal with no defects, and real ones usually fail far below it.", "method": "r²SCAN, PBEsol and RPBE each relaxed the crystal and followed its own path, in VASP 6.6.1 (a patched build), in a cell of 8 atoms with 686 k-points and Methfessel–Paxton smearing of 0.2 eV. All values are from plane waves to 600 eV and the PAW datasets Mo_sv_GW and Al. Stresses were corrected for the basis's Pulay stress. An optimiser of ours relaxed whatever the load's symmetry leaves free, until what was left should change the stress by about 1% or 0.02 GPa, though a point, even the peak, can be some 6% high where the crystal is about to give way. The highest point was then nudged, within that symmetry, and relaxed again more tightly. A fall of under 2% or 0.12 GPa isn't counted as a peak. The peak is the highest calculated point, so its strain can be off by half a step, and its stress can be about 2% low. The runs had no spin, and at the highest stress a start from parallel moments found no lower state. r²SCAN's path was tested near its highest stress, and further back if it was unstable there. The test took the phonons by finite displacements (Phonopy), at the 2 wavevectors of a supercell of 16 atoms with 192 k-points, and long waves in every direction from the elastic constants under that stress. It misses instabilities at other wavevectors, and any that has healed by that strain. Wavevectors are in the conventional cell's reciprocal vectors. There is no spin–orbit coupling, zero-point motion or temperature.", "known_errors": "On the cases calculated so far, the main method missed its check against published measurements, most of them taken from abstracts or at second hand: a crystal's lowest limit in shear differed from the stress at an indenter's first pop-in by 38% (1.9 GPa) at the median of 22 crystals, and was the higher in 12, and the order was right in 83% of the pairs whose measurements differ by over 30%. In a sample of cases, a finer k-mesh with less smearing moved most peaks by under 1%, but several metals' by up to 7%. Where a curve pauses, the mesh can also decide whether that pause counts as the first peak, and so change the value severalfold. Single points in a second code, our DFT code, on the same structures gave most peak stresses within 2%, and all over 1 GPa within 6%. A metal's first slope is less certain than its peak. ", "peak_stress_GPa": {"r2SCAN": 24.6, "PBEsol": 24.4, "RPBE": 21.9}, "agreement": "The methods span 2.7 GPa, or 11% of their mean size.", "strain_at_the_peak_percent": {"r2SCAN": 31.5, "PBEsol": 31.5, "RPBE": 31.5}, "how_the_path_ends": {"r2SCAN, PBEsol and RPBE": "The stress passes through a smooth peak."}, "earlier_instability": "In r²SCAN no tested phonon or long wave is clearly unstable at a strain of 28.0%, where the stress is 98% of its highest.", "peak_stress_over_modulus_under_this_load_r2SCAN": 0.22, "unstrained_crystal": {"space_group": "Pm-3n (223)", "conventional_cell_to_which_the_indices_refer": {"r2SCAN": {"a_ang": 4.946}, "PBEsol": {"a_ang": 4.921}, "RPBE": {"a_ang": 4.991}}, "modulus_under_this_load_from_the_elastic_constants_r2SCAN_GPa": 112, "the_same_from_a_parabola_through_the_path's_first_three_points_r2SCAN_GPa": 112, "structure_r2SCAN": {"cell_ang": [[4.946, 0.0, 0.0], [0.0, 3.497, 3.497], [0.0, -3.497, 3.497]], "atoms_ang": ["Mo 1.236 -1.749 1.749", "Mo 3.709 -1.749 1.749", "Mo 2.473 0.874 0.874", "Mo 2.473 2.623 2.623", "Mo 0.000 0.874 2.623", "Mo 0.000 -0.874 4.371", "Al 0.000 0.000 0.000", "Al 2.473 0.000 3.497"]}}, "path_r2SCAN": {"columns": ["strain_percent", "stress_GPa", "energy_meV_per_atom", "volume_change_percent", "strain_along_z_percent", "the_Mo–Al_bond_that_stretches_most_ang"], "rows": ["0.0 | 0.0 | 0.0 | 0.0 | 0.0 | 2.765", "1.4 | 1.57 | 1.0 | 0.0 | 0.0 | 2.774", "3.5 | 3.9 | 6.4 | 0.1 | 0.0 | 2.789", "7.0 | 7.71 | 25.6 | 0.2 | 0.1 | 2.816", "10.5 | 11.4 | 57.1 | 0.4 | 0.2 | 2.844", "14.0 | 14.8 | 100.2 | 0.8 | 0.4 | 2.875", "17.5 | 17.8 | 154.0 | 1.2 | 0.6 | 2.907", "21.0 | 20.5 | 217.0 | 1.7 | 0.8 | 2.941", "24.5 | 22.6 | 287.7 | 2.3 | 1.1 | 2.975", "28.0 | 24.0 | 363.8 | 3.0 | 1.4 | 3.012", "31.5 | 24.6 | 443.0 | 3.8 | 1.9 | 3.047", "35.0 | 23.9 | 521.4 | 4.6 | 2.4 | 3.079"]}, "tests_of_stability_r2SCAN": {"columns": ["strain_percent", "lowest_phonon", "stiffness_of_the_softest_long_wave_GPa"], "rows": ["28.0 | 1.91 THz at Γ | 17.4"]}, "path_PBEsol_strain_percent_and_stress_GPa": "0.0 0.0; 1.4 1.56; 3.5 3.89; 7.0 7.7; 10.5 11.3; 14.0 14.7; 17.5 17.8; 21.0 20.4; 24.5 22.5; 28.0 24.0; 31.5 24.4; 35.0 23.6", "path_RPBE_strain_percent_and_stress_GPa": "0.0 0.0; 1.4 1.42; 3.5 3.53; 7.0 6.98; 10.5 10.3; 14.0 13.4; 17.5 16.1; 21.0 18.5; 24.5 20.3; 28.0 21.6; 31.5 21.9; 35.0 21.1", "at_the_highest_stress_r2SCAN": {"space_group": "C2/c (15)", "stresses_xx_yy_zz_yz_xz_xy_GPa_tension_positive": [0.0, 0.01, -0.01, 0.0, 24.6, 0.0], "bonds_in_the_cell_with_their_lengths_unstrained_and_here_ang": ["4 Mo–Al: 2.76 to 3.05", "4 Mo–Al: 2.76 to 3.03", "4 Mo–Al: 2.76 to 2.94", "2 Mo–Mo: 2.47 to 2.59", "2 Mo–Mo: 2.47 to 2.53", "2 Mo–Mo: 2.47 to 2.52", "4 Mo–Al: 2.76 to 2.79", "4 Mo–Al: 2.76 to 2.64", "4 Mo–Al: 2.76 to 2.58"], "new_neighbours_ang": ["2 Mo–Mo: 2.62", "4 Mo–Mo: 2.83"], "structure": {"cell_ang": [[5.031, 0.0, 0.0], [1.102, 3.502, 3.562], [1.102, -3.502, 3.562]], "atoms_ang": ["Mo 1.808 -1.685 1.781", "Mo 4.324 -1.817 1.781", "Mo 2.763 0.868 0.884", "Mo 3.369 2.634 2.678", "Mo 0.854 0.868 2.678", "Mo 1.349 -0.868 4.447", "Al 0.000 0.000 0.000", "Al 3.617 0.000 3.562"]}}, "run_times": ["r²SCAN relaxation of the crystal, in VASP (8 atoms): 338 s on 32 vCPUs (Intel Xeon).", "r²SCAN relaxations along the path, in VASP, 2 runs (8 atoms): 1,290 to 1,639 s each on 32 vCPUs (AMD EPYC, Intel Xeon).", "r²SCAN single point at the peak, and a trial of moments, in VASP (8 atoms): 756 s on 32 vCPUs (AMD EPYC).", "r²SCAN phonons and stiffness of the unstrained crystal, in VASP (32 atoms): 2,117 s on 32 vCPUs (Intel Xeon).", "r²SCAN phonons and stiffness of the strained crystal, in VASP (16 atoms): 18,432 s on 32 vCPUs (AMD EPYC).", "PBEsol relaxation of the crystal, in VASP (8 atoms): 53 s on 32 vCPUs (AMD EPYC).", "PBEsol relaxations along the path, in VASP (8 atoms): 1,446 s on 32 vCPUs (AMD EPYC).", "RPBE relaxation of the crystal, in VASP (8 atoms): 47 s on 32 vCPUs (AMD EPYC).", "RPBE relaxations along the path, in VASP (8 atoms): 1,164 s on 32 vCPUs (AMD EPYC)."]}